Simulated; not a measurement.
{"formula": "Ca4Cu5Ge3", "space_group": "Cm", "property": "Bader charges", "method": {"name": "r²SCAN, with Bader's analysis of the density", "program": "our DFT code", "known_error": "In our tests on over 100 crystals, our DFT code's and VASP's mean charges of an element differed by 0.01 e in the median, and by about 0.3 e at most, in perchlorates, where our DFT code's match a calculation with all the electrons."}, "notes": ["Sites are numbered by element in the order of the structure's list, and are given only where an element's atoms differ by 0.05 e or more.", "A Bader charge is not an oxidation state: in a salt it's usually smaller, and in an alloy it also counts how the atoms share the space.", "Our own script averages the atoms' charges, and gives any maximum of the density on a bond between two like atoms of a non-metal or metalloid to those atoms.", "Electrons between the atoms, as in an electride, count as an atom's unless the density has a maximum there."], "structure": {"cell": {"a": 10.275, "b": 4.341, "c": 10.146, "beta": 92.51}, "sites": [["Ca", "2a", 0, 0, 0], ["Ca", "2a", 0.202, 0, 0.2873], ["Ca", "2a", 0.497, 0, 0.4903], ["Ca", "2a", 0.7007, 0, 0.7917], ["Cu", "2a", 0.2033, 0, 0.5831], ["Cu", "2a", 0.4083, 0, 0.7901], ["Cu", "2a", 0.4837, 0, 0.1883], ["Cu", "2a", 0.7178, 0, 0.0884], ["Cu", "2a", 0.9058, 0, 0.283], ["Ge", "2a", 0.2956, 0, 0.0055], ["Ge", "2a", 0.7949, 0, 0.5058], ["Ge", "2a", 0.9858, 0, 0.6965]], "relaxed_in": "r²SCAN", "starting_structure": "a guess, made by putting other elements into another crystal's structure, and relaxing or resizing it with learned potentials"}, "values": {"mean_charges_e": {"Ca": 1.36, "Cu": -0.54, "Ge": -0.92}, "charges_of_unlike_sites_e": {"Cu1": -0.43, "Cu2": -0.44, "Cu3": -0.68, "Cu4": -0.53, "Cu5": -0.6, "Ge1": -0.99, "Ge2": -0.89, "Ge3": -0.88}, "mean_basin_volumes_Å3": {"Ca": 13.6, "Cu": 19.6, "Ge": 24.6}}, "ground_state": {"method": "r²SCAN", "program": "our DFT code", "energy_above_hull_meV_per_atom": 46, "magnetic_order": "none"}, "run_times": {"this_property": ["Our DFT code, r²SCAN single point with Bader charges (12 atoms, 384 k-points): 37 s on 16 vCPUs (AMD EPYC)."]}}